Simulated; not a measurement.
{"formula": "Rb8Zr6GeBr20", "space_group": "Fm-3m", "property": "orbital make-up of the electronic states", "method": {"name": "r²SCAN+rVV10, with Löwdin's projections of the states", "program": "our DFT code", "known_error": "In our tests on 61 crystals, our DFT code and VASP agreed within 0.05 eV on a centre and 1 point on a share nine times in ten, but another choice of orbitals often changes a share by 10 to 60% of itself, and typically moves a centre by 0.1 eV, or by 0.3 for an early metal's d and 0.7 for a metal's p."}, "notes": ["Our DFT code projects the states on free atoms' orbitals, made orthogonal by Löwdin's method, and our own script averages over energy, so counts and shares are approximate.", "A shell's centre is the mean energy of the middle 80% of its filled states, over all its element's atoms, and its marks are the means around their 10% and 90% points. Its count includes its share of the bonds, so a formally empty shell has one too.", "Energies are from the valence-band top, and states are counted down to −17 eV. A shell may have gaps between its marks, so its centre is a mean and needn't be a level. Weight in a distant band can pull a mark far out, and the centre too.", "The shares of the highest filled and the lowest empty state are means over any states that are degenerate with them. Those within 0.3 eV can differ, since a flatter band nearby can outweigh that state.", "The rest of the states lies in shells that aren't named, such as most elements' outer s, or in no orbital, as between the atoms. Most metals' empty p shells aren't projected on, so their neighbours' counts and shares take in part of that weight.", "These states are calculated without spin–orbit coupling, which would split Br 4p and Rb 4p."], "caution": "The crystal's structure or ground state is in some doubt; see the notes after the results.", "structure": {"cell": {"a": 16.583}, "sites": [["Rb", "32f", 0.3591, 0.3591, 0.3591], ["Zr", "24e", 0.1503, 0, 0], ["Ge", "4a", 0, 0, 0], ["Br", "8c", 0.25, 0.25, 0.25], ["Br", "24e", 0.3193, 0, 0], ["Br", "48h", 0, 0.1666, 0.1666]], "relaxed_in": "r²SCAN+rVV10", "starting_structure": "a guess, made by putting other elements into another crystal's structure, and relaxing or resizing it with learned potentials"}, "values": {"filled_shells": {"Rb 4p": {"electrons_per_atom": 6.0, "centre_eV": -12.56, "lower_mark_eV": -12.6, "upper_mark_eV": -12.4}, "Zr 4d": {"electrons_per_atom": 2.8, "centre_eV": -3.67, "lower_mark_eV": -6.6, "upper_mark_eV": -0.8}, "Ge 4s": {"electrons_per_atom": 1.2, "centre_eV": -10.26, "lower_mark_eV": -10.3, "upper_mark_eV": -8.6}, "Ge 4p": {"electrons_per_atom": 2.9, "centre_eV": -3.91, "lower_mark_eV": -6.0, "upper_mark_eV": -3.5}, "Br 4p": {"electrons_per_atom": 5.5, "centre_eV": -4.92, "lower_mark_eV": -6.2, "upper_mark_eV": -3.7}}, "shares_within_0.3_eV_of_the_valence_band_top_percent": {"Zr 4d": 75, "Br 4p": 18, "the rest": 7}, "shares_within_0.3_eV_of_the_conduction_band_bottom_percent": {"Zr 4d": 88, "Br 4p": 8, "the rest": 4}, "shares_of_the_highest_filled_state_percent": {"Zr 4d": 75, "Br 4p": 20, "the rest": 6}, "shares_of_the_lowest_empty_state_percent": {"Zr 4d": 85, "Br 4p": 9, "the rest": 6}}, "ground_state": {"method": "r²SCAN+rVV10", "program": "our DFT code", "energy_above_hull_meV_per_atom": 22, "magnetic_order": "none"}, "notes_on_the_results": {"notes": ["The highest energy at which Rb 4p holds most of the states is −12.24 eV, and the next band begins 1.95 eV above that.", "The remaining notes are on the crystal's structure and ground state.", "At its size, the gap in r²SCAN+rVV10 is typically 20 to 40% too narrow, by our tests, and can be under half the real one."]}, "run_times": {"this_property": ["Our DFT code, r²SCAN+rVV10 single point with density of states (35 atoms, 3×3×3 k-mesh, 6×6×6 k-mesh for the density of states): 69 s on 16 vCPUs (Intel Xeon)."]}}